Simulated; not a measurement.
{"subject": "Diffusion of H along the Σ5 (210)[001] symmetric tilt boundary of Mo (bcc)", "series": ["Solutes and the host's own atoms diffusing along the Σ5 (210)[001] symmetric tilt boundary of Mo (bcc), in which the moving element changes", "Diffusion of H along grain boundaries of Mo (bcc), in which the boundary changes", "Diffusion of H along the Σ5 (210)[001] symmetric tilt boundary of metals, in which the host changes"], "method": "Plane-wave PAW r²SCAN, at a cutoff of 510 eV, with no spin–orbit coupling, zero-point energy, tunnelling or entropy. The periodic cell has 146 sites and one defect, 7.0 Å from its images. Its size is fixed, as are the atoms at its second boundary, 13.1 Å away. The perfect crystal's cell has 128 sites, and meshes that are about as dense. A learned potential proposed the defect's forms and the hops between them, some of several atoms at once, within about 4.5 Å of the boundary. An optimiser of ours then relaxed on r²SCAN's forces the forms that might be lowest, and the forms and saddles of the lowest routes, aiming at 0.03 eV/Å, on 4 k-points and with a Gaussian smearing of 0.25 eV. Those runs had no spin. Hops in which atoms pass from site to site in a ring round the cell were left out. Each relaxed hop was traced from end to end, in steps that move no atom by more than about 0.7 Å, so a short one may have no points but its ends and its top. No frequencies were calculated. Each energy is a single point on 24 k-points, with a search for lower electronic states, extrapolated from a smearing of 0.15 eV. There the program solves a few k-points and interpolates to the rest, and the search's trials take a coarser mesh. The other methods are such single points on r²SCAN's deciding structures, on 24 k-points, scaled to their own volume of Mo: PBEsol (480 eV, lengths × 0.9932) and RPBE (480 eV, lengths × 1.008). Lengths, charges and moments are r²SCAN's. A route is a chain of hops that carries H on without end, at least partly along the named direction, and its migration barrier is its highest point over that defect's lowest form. Each activation energy counts from the lowest state in its own cell, so where the boundary binds the mover it can have a higher one than the crystal and still carry more. An activation energy adds the cost of forming that defect from the lowest state of H in the same cell, with the host's atoms taken from or given to the perfect crystal. H was made to travel only as an interstitial.", "known_errors": "In random cases without a gap, a second search, twice as hard and on another potential, changed the easiest direction's value by 0.03 eV on average (2% of the mean value), and by over 0.1 eV in 4 of 32, and the other direction's by 0.02 eV on average (1% of the mean value), and by over 0.1 eV in 3 of 32. In tests, mostly of metals' grain boundaries, a new search in a cell of about twice the area changed the easiest direction's value by 0.15 eV on average (8% of the mean value), and by over 0.1 eV in 7 of 12, and the other direction's by 0.13 eV on average (6% of the mean value), and by over 0.1 eV in 3 of 11. One ordered boundary or interface at 0 K isn't a real one, which is more disordered and has many routes.", "lab_check": "This sort missed its lab check, of activation energies in metals. Differences between guests in one metal were off by 0.41 eV, or 148% of their measured size. Differences between metals' self-diffusion were off by 0.50 eV, or 54% of their measured size. Most guests' measurements are of the triple product, which includes segregation, and were compared with the route's top over the guest in the perfect crystal. The median of three of our higher-energy boundaries stood for a polycrystal. Each was taken in its easiest direction, though a real polycrystal needs the harder ones too.", "clean_boundary": {"method": "r²SCAN", "crystal": "bcc", "sigma": 5, "disorientation_deg": 36.87, "energy_J_m2": 2.16, "excess_volume_A": 0.24, "work_of_separation_J_m2": 4.6, "roomiest_hole_radius_A": 2.07, "roomiest_hole_radius_in_the_bulk_A": 1.76, "repeat_in_coincidence_cells": 4, "found_by": "A search of 8,089 trials on interatomic potentials, ranked by the learned PET-MAD, varied the grains' slide, the boundary's number of atoms and its repeat, at the crystal's composition. r²SCAN relaxed the lowest candidates, and this is the lowest of those that ended soundly, or the simplest that ties with it. Another form lies within 3% of its energy."}, "in_the_perfect_crystal": [{"defect": "H on a site", "searched": {"PET-MAD": {"starts": 5, "forms": 1}, "r²SCAN": {"forms": 1}}, "forms": [{"form": "A", "H": {"neighbours_A": {"Mo": [1.88, 2.21, 2.23, 2.26, 2.28]}, "next_atom_beyond_those_A": 3.34, "Voronoi_volume_A3": 13.6, "from_the_nearest_Mo_site_A": 1.26, "Bader_charge_e": -0.41}, "over_the_lowest_form_eV": {"r²SCAN": 0.0}}], "lowest_form_over_the_lowest_state_of_H_here_eV": {"r²SCAN": 2.03, "PBEsol": 1.92, "RPBE": 1.8}}, {"defect": "H as an interstitial", "searched": {"PET-MAD": {"starts": 18, "forms": 1, "paths": 12}, "r²SCAN": {"forms": 1, "paths": 2, "further_tops_looked_at": 1}}, "forms": [{"form": "A", "H": {"neighbours_A": {"Mo": [1.83, 1.83, 1.83, 1.83]}, "next_atom_beyond_those_A": 2.85, "Voronoi_volume_A3": 8.8, "Bader_charge_e": -0.56}, "over_the_lowest_form_eV": {"r²SCAN": 0.0}}], "lowest_form_over_the_lowest_state_of_H_here_eV": {"r²SCAN": 0.0, "PBEsol": 0.0, "RPBE": 0.0}, "main_hops": [{"hop": 1, "between_forms": ["A", "A"], "atoms_that_move_A": [["H", 1.11]], "H_at_the_top": {"neighbours_A": {"Mo": [1.77, 1.77, 1.82]}, "next_atom_beyond_those_A": 2.28, "Voronoi_volume_A3": 8.8, "Bader_charge_e": -0.54}, "top_over_its_two_ends_eV": {"r²SCAN": [0.17, 0.17]}, "top_over_the_lowest_form_eV": {"r²SCAN": 0.17}}], "lowest_route_in_any_direction": {"hops_in_a_repeat": 3, "repeat_A": 2.74, "highest_hop": 1, "migration_barrier_eV": {"r²SCAN": 0.17, "PBEsol": 0.16, "RPBE": 0.16}}}], "at_the_boundary": [{"defect": "H on a site", "searched": {"PET-MAD": {"starts": 43, "forms": 28}, "r²SCAN": {"forms": 2}}, "forms": [{"form": "A", "H": {"height_A": 0.5, "neighbours_A": {"Mo": [2.08, 2.09, 2.09, 2.14, 2.21, 2.22]}, "next_atom_beyond_those_A": 3.32, "Voronoi_volume_A3": 10.1, "from_the_nearest_Mo_site_A": 1.58, "Bader_charge_e": -0.49}, "host_atoms_well_off_their_sites": 2, "over_the_lowest_form_eV": {"r²SCAN": 0.0}}, {"form": "B", "H": {"height_A": 1.11, "neighbours_A": {"Mo": [1.89, 1.98, 1.99, 2.16, 2.42]}, "next_atom_beyond_those_A": 2.92, "Voronoi_volume_A3": 10.7, "from_the_nearest_Mo_site_A": 0.87, "Bader_charge_e": -0.46}, "host_atoms_well_off_their_sites": 1, "over_the_lowest_form_eV": {"r²SCAN": 0.07}}], "lowest_form_over_the_lowest_state_of_H_here_eV": {"r²SCAN": 0.65, "PBEsol": 0.58, "RPBE": 0.52}}, {"defect": "H as an interstitial", "searched": {"PET-MAD": {"starts": 224, "forms": 153, "paths": 813}, "r²SCAN": {"forms": 22, "paths": 11, "further_tops_looked_at": 32}}, "forms": [{"form": "A", "H": {"height_A": 0.44, "neighbours_A": {"Mo": [2.0, 2.06, 2.1, 2.12, 2.13, 2.39]}, "next_atom_beyond_those_A": 3.08, "Voronoi_volume_A3": 10.0, "Bader_charge_e": -0.51}, "over_the_lowest_form_eV": {"r²SCAN": 0.0}}, {"form": "B", "H": {"height_A": 0.44, "neighbours_A": {"Mo": [2.0, 2.06, 2.1, 2.12, 2.13, 2.39]}, "next_atom_beyond_those_A": 3.08, "Voronoi_volume_A3": 10.0, "Bader_charge_e": -0.51}, "over_the_lowest_form_eV": {"r²SCAN": 0.0}}, {"form": "C", "H": {"height_A": 0.44, "neighbours_A": {"Mo": [2.0, 2.04, 2.1, 2.12, 2.15, 2.39]}, "next_atom_beyond_those_A": 3.08, "Voronoi_volume_A3": 10.0, "Bader_charge_e": -0.5}, "over_the_lowest_form_eV": {"r²SCAN": 0.02}}, {"form": "D", "H": {"height_A": 0.33, "neighbours_A": {"Mo": [1.97, 1.98, 2.0, 2.0]}, "next_atom_beyond_those_A": 2.51, "Voronoi_volume_A3": 10.8, "Bader_charge_e": -0.53}, "over_the_lowest_form_eV": {"r²SCAN": 0.04}}, {"form": "E", "H": {"height_A": 0.38, "neighbours_A": {"Mo": [1.95, 1.99, 2.0, 2.06]}, "next_atom_beyond_those_A": 2.5, "Voronoi_volume_A3": 10.7, "Bader_charge_e": -0.52}, "over_the_lowest_form_eV": {"r²SCAN": 0.05}}, {"form": "F", "H": {"height_A": 0.47, "neighbours_A": {"Mo": [1.95, 1.96, 1.97, 1.98]}, "next_atom_beyond_those_A": 2.93, "Voronoi_volume_A3": 10.8, "Bader_charge_e": -0.53}, "over_the_lowest_form_eV": {"r²SCAN": 0.07}}, {"form": "G", "H": {"height_A": 0.39, "neighbours_A": {"Mo": [1.95, 1.99, 1.99, 2.05]}, "next_atom_beyond_those_A": 2.52, "Voronoi_volume_A3": 10.6, "Bader_charge_e": -0.51}, "over_the_lowest_form_eV": {"r²SCAN": 0.07}}, {"form": "H", "H": {"height_A": 1.13, "neighbours_A": {"Mo": [1.91, 2.0, 2.02, 2.04, 2.06]}, "next_atom_beyond_those_A": 3.0, "Voronoi_volume_A3": 10.1, "Bader_charge_e": -0.52}, "over_the_lowest_form_eV": {"r²SCAN": 0.15}}, {"form": "I", "H": {"height_A": 1.29, "neighbours_A": {"Mo": [2.02, 2.04, 2.05, 2.17, 2.26, 2.45, 2.5]}, "next_atom_beyond_those_A": 2.82, "Voronoi_volume_A3": 9.6, "Bader_charge_e": -0.42}, "over_the_lowest_form_eV": {"r²SCAN": 0.27}}, {"form": "J", "H": {"height_A": 0.58, "neighbours_A": {"Mo": [1.96, 1.98, 2.02, 2.06, 2.11]}, "next_atom_beyond_those_A": 2.53, "Voronoi_volume_A3": 9.4, "Bader_charge_e": -0.45}, "over_the_lowest_form_eV": {"r²SCAN": 0.29}}, {"form": "K", "H": {"height_A": 0.62, "neighbours_A": {"Mo": [1.84, 1.88, 1.88, 1.89]}, "next_atom_beyond_those_A": 2.82, "Voronoi_volume_A3": 9.9, "Bader_charge_e": -0.56}, "over_the_lowest_form_eV": {"r²SCAN": 0.42}}], "lowest_form_over_the_lowest_state_of_H_here_eV": {"r²SCAN": 0.0, "PBEsol": 0.0, "RPBE": 0.0}, "main_hops": [{"hop": 1, "between_forms": ["D", "G"], "atoms_that_move_A": [["H", 1.79]], "H_at_the_top": {"height_A": 0.12, "neighbours_A": {"Mo": [1.91, 1.93, 1.95, 2.24]}, "next_atom_beyond_those_A": 2.6, "Voronoi_volume_A3": 10.6, "Bader_charge_e": -0.48}, "top_over_its_two_ends_eV": {"r²SCAN": [0.2, 0.17]}, "top_over_the_lowest_form_eV": {"r²SCAN": 0.25}}, {"hop": 2, "between_forms": ["A", "E"], "atoms_that_move_A": [["H", 1.8]], "H_at_the_top": {"height_A": 0.05, "neighbours_A": {"Mo": [1.82, 1.84, 1.86]}, "next_atom_beyond_those_A": 2.85, "Voronoi_volume_A3": 11.3, "Bader_charge_e": -0.49}, "top_over_its_two_ends_eV": {"r²SCAN": [0.25, 0.2]}, "top_over_the_lowest_form_eV": {"r²SCAN": 0.25}}, {"hop": 3, "between_forms": ["D", "A"], "atoms_that_move_A": [["H", 1.73]], "H_at_the_top": {"height_A": 0.05, "neighbours_A": {"Mo": [1.86, 1.86, 1.88]}, "next_atom_beyond_those_A": 2.66, "Voronoi_volume_A3": 11.1, "Bader_charge_e": -0.49}, "top_over_its_two_ends_eV": {"r²SCAN": [0.22, 0.26]}, "top_over_the_lowest_form_eV": {"r²SCAN": 0.26}}, {"hop": 4, "between_forms": ["G", "G"], "atoms_that_move_A": [["H", 1.68]], "H_at_the_top": {"height_A": 0.0, "neighbours_A": {"Mo": [1.83, 1.83, 1.83]}, "next_atom_beyond_those_A": 2.91, "Voronoi_volume_A3": 11.2, "Bader_charge_e": -0.48}, "top_over_its_two_ends_eV": {"r²SCAN": [0.21, 0.21]}, "top_over_the_lowest_form_eV": {"r²SCAN": 0.29}}, {"hop": 5, "between_forms": ["H", "I"], "atoms_that_move_A": [["H", 1.44]], "H_at_the_top": {"height_A": 1.32, "neighbours_A": {"Mo": [1.97, 1.99, 2.04, 2.09]}, "next_atom_beyond_those_A": 2.37, "Voronoi_volume_A3": 9.8, "Bader_charge_e": -0.43}, "top_over_its_two_ends_eV": {"r²SCAN": [0.2, 0.09]}, "top_over_the_lowest_form_eV": {"r²SCAN": 0.36}}, {"hop": 6, "between_forms": ["B", "H"], "atoms_that_move_A": [["H", 1.9]], "H_at_the_top": {"height_A": 0.41, "neighbours_A": {"Mo": [1.78, 1.81, 1.87]}, "next_atom_beyond_those_A": 2.58, "Voronoi_volume_A3": 11.0, "Bader_charge_e": -0.52}, "top": "A saddle that converged only to 0.23 eV/Å.", "top_over_its_two_ends_eV": {"r²SCAN": [0.46, 0.31]}, "top_over_the_lowest_form_eV": {"r²SCAN": 0.46}}, {"hop": 7, "between_forms": ["K", "F"], "atoms_that_move_A": [["H", 1.57]], "H_at_the_top": {"height_A": 0.3, "neighbours_A": {"Mo": [1.82, 1.84, 1.92]}, "next_atom_beyond_those_A": 2.24, "Voronoi_volume_A3": 10.2, "Bader_charge_e": -0.53}, "top_over_its_two_ends_eV": {"r²SCAN": [0.08, 0.43]}, "top_over_the_lowest_form_eV": {"r²SCAN": 0.5}}, {"hop": 8, "between_forms": ["J", "K"], "atoms_that_move_A": [["H", 1.83]], "H_at_the_top": {"height_A": 0.87, "neighbours_A": {"Mo": [1.77, 1.77, 1.91]}, "next_atom_beyond_those_A": 2.23, "Voronoi_volume_A3": 9.7, "Bader_charge_e": -0.5}, "top_over_its_two_ends_eV": {"r²SCAN": [0.49, 0.36]}, "top_over_the_lowest_form_eV": {"r²SCAN": 0.78}}], "lowest_route_along_[001]": {"hops_in_a_repeat": 8, "repeat_A": {"[001]": 12.6, "[1-20]": 0.0}, "highest_hop": 4, "migration_barrier_eV": {"r²SCAN": 0.29, "PBEsol": 0.35, "RPBE": 0.27}}, "lowest_route_along_[1-20]": {"hops_in_a_repeat": 6, "repeat_A": {"[001]": 0.0, "[1-20]": 7.04}, "highest_hop": 8, "migration_barrier_eV": {"r²SCAN": 0.78, "PBEsol": 0.81, "RPBE": 0.71}}}], "result": {"in the perfect crystal": {"carried_in_r²SCAN_by": "H as an interstitial", "activation_energy_eV": {"r²SCAN": 0.17, "PBEsol": 0.16, "RPBE": 0.16}}, "along [001]": {"carried_in_r²SCAN_by": "H as an interstitial", "activation_energy_eV": {"r²SCAN": 0.29, "PBEsol": 0.35, "RPBE": 0.27}}, "along [1-20]": {"carried_in_r²SCAN_by": "H as an interstitial", "activation_energy_eV": {"r²SCAN": 0.78, "PBEsol": 0.81, "RPBE": 0.71}}, "segregation_energy_eV_negative_if_bound": {"r²SCAN": -0.88, "PBEsol": -0.93, "RPBE": -0.83}, "easiest_top_over_the_lowest_state_in_the_perfect_crystal_eV": {"r²SCAN": -0.59, "PBEsol": -0.59, "RPBE": -0.56}, "easiest_direction_less_the_perfect_crystal_eV": {"r²SCAN": 0.12, "PBEsol": 0.18, "RPBE": 0.11}, "agreement": "The methods agree on the sign. In r²SCAN, PBEsol and RPBE the activation energy is higher along the boundary. They span 0.07 eV, or 39% of the largest.", "with_the_segregation_energy_counted": {"about": "That difference plus the segregation energy is the change in the activation energy of the flux of H, while it's dilute and in equilibrium with the perfect crystal. A strongly bound one soon fills its sites, and then gains less.", "easiest_direction_less_the_perfect_crystal_eV": {"r²SCAN": -0.77, "PBEsol": -0.75, "RPBE": -0.72}, "agreement": "The methods agree on the sign. In r²SCAN, PBEsol and RPBE that flux has a lower activation energy along the boundary. They span 0.05 eV, or 6% of the largest."}, "log10_rates": {"about": "The common logarithm of (kT/h) exp(−E/kT), per second, with that activation energy as E. The prefactor is assumed, and entropies and correlation are left out, so it may be off by a few powers of ten.", "at_100_C": {"easiest direction": {"r²SCAN": 9.0, "PBEsol": 8.2, "RPBE": 9.2, "spread": 1.0}, "perfect crystal": {"r²SCAN": 10.6, "PBEsol": 10.7, "RPBE": 10.7, "spread": 0.1}}, "at_400_C": {"easiest direction": {"r²SCAN": 11.0, "PBEsol": 10.5, "RPBE": 11.1, "spread": 0.6}, "perfect crystal": {"r²SCAN": 11.9, "PBEsol": 11.9, "RPBE": 11.9, "spread": 0.0}}}}, "structures": {"of": "H as an interstitial, at the boundary, relaxed in r²SCAN", "cell_A": [[12.6031, 0.0, 0.0], [0.0, 7.0453, 0.0], [0.0, 0.0, 26.1918]], "boundary_at_z_A": 13.1, "symbols": "Mo Mo Mo Mo Mo Mo Mo Mo Mo Mo Mo Mo Mo Mo Mo Mo Mo Mo Mo Mo Mo Mo Mo Mo Mo Mo Mo Mo Mo Mo Mo Mo Mo Mo Mo Mo Mo Mo Mo Mo Mo Mo Mo Mo Mo Mo Mo Mo Mo Mo Mo Mo Mo Mo Mo Mo Mo Mo Mo Mo Mo Mo Mo Mo Mo Mo Mo Mo Mo Mo Mo Mo Mo Mo Mo Mo Mo Mo Mo Mo Mo Mo Mo Mo Mo Mo Mo Mo Mo Mo Mo Mo Mo Mo Mo Mo Mo Mo Mo Mo Mo Mo Mo Mo Mo Mo Mo Mo Mo Mo Mo Mo Mo Mo Mo Mo Mo Mo Mo Mo Mo Mo Mo Mo Mo Mo Mo Mo Mo Mo Mo Mo Mo Mo Mo Mo Mo Mo Mo Mo Mo Mo Mo Mo Mo Mo H", "lowest_form_A": [[9.45, 1.68, 0.0], [4.4, 1.76, 0.13], [6.96, 1.77, 0.29], [11.81, 4.15, 1.01], [2.4, 4.18, 1.03], [8.64, 4.18, 1.04], [5.54, 4.22, 1.05], [0.78, 6.44, 1.41], [10.29, 6.4, 1.43], [3.93, 6.38, 1.48], [7.13, 6.35, 1.51], [11.78, 6.35, 24.68], [2.38, 6.38, 24.72], [8.61, 6.4, 24.76], [5.52, 6.44, 24.79], [0.76, 4.22, 25.15], [10.26, 4.18, 25.15], [3.9, 4.18, 25.16], [7.09, 4.15, 25.18], [11.94, 1.77, 25.9], [1.9, 1.76, 26.06], [11.82, 1.42, 2.28], [2.43, 1.41, 2.37], [8.66, 1.4, 2.45], [5.53, 1.39, 2.48], [0.82, 3.53, 3.03], [10.24, 3.53, 3.04], [3.98, 3.54, 3.07], [7.1, 3.53, 3.09], [11.84, 5.67, 3.66], [2.38, 5.67, 3.7], [8.68, 5.66, 3.72], [5.53, 5.66, 3.74], [0.81, 0.7, 4.4], [10.27, 0.69, 4.42], [3.95, 0.7, 4.45], [7.11, 0.7, 4.47], [11.83, 2.84, 5.11], [2.38, 2.84, 5.14], [8.68, 2.84, 5.17], [5.53, 2.84, 5.2], [0.81, 4.94, 5.81], [10.26, 4.94, 5.82], [3.96, 4.95, 5.85], [7.11, 4.95, 5.86], [11.84, 7.05, 6.5], [2.38, 0.01, 6.53], [8.68, 7.05, 6.56], [5.53, 0.01, 6.59], [0.81, 2.11, 7.23], [10.26, 2.11, 7.24], [3.96, 2.12, 7.27], [7.1, 2.12, 7.28], [11.84, 4.22, 7.9], [2.38, 4.22, 7.93], [8.68, 4.22, 7.95], [5.53, 4.22, 7.99], [0.81, 6.36, 8.62], [10.25, 6.36, 8.64], [3.96, 6.36, 8.67], [7.1, 6.36, 8.69], [11.83, 1.4, 9.35], [2.38, 1.4, 9.37], [8.68, 1.39, 9.39], [5.53, 1.38, 9.44], [0.79, 3.53, 10.01], [10.27, 3.52, 10.02], [3.94, 3.53, 10.05], [7.11, 3.53, 10.06], [11.83, 5.66, 10.59], [2.35, 5.66, 10.65], [8.73, 5.65, 10.7], [5.53, 5.63, 10.83], [0.84, 0.72, 11.57], [10.22, 0.7, 11.59], [3.99, 0.64, 11.67], [7.07, 0.62, 11.69], [11.83, 2.85, 12.05], [2.34, 2.89, 12.06], [8.7, 2.88, 12.06], [5.51, 2.9, 12.08], [0.6, 5.28, 12.84], [10.6, 5.25, 12.93], [3.08, 5.38, 13.12], [8.11, 5.32, 13.19], [5.57, 5.28, 13.4], [0.81, 2.9, 14.11], [10.19, 2.86, 14.13], [3.96, 2.86, 14.14], [7.06, 2.83, 14.14], [11.81, 0.59, 14.5], [2.31, 0.66, 14.55], [8.68, 0.66, 14.57], [5.48, 0.7, 14.6], [0.81, 5.62, 15.41], [10.16, 5.62, 15.45], [3.94, 5.65, 15.56], [7.07, 5.65, 15.58], [11.79, 3.51, 16.12], [2.37, 3.52, 16.15], [8.62, 3.5, 16.17], [5.5, 3.51, 16.19], [0.77, 1.38, 16.77], [10.22, 1.37, 16.79], [3.92, 1.39, 16.82], [7.07, 1.39, 16.84], [11.8, 6.35, 17.5], [2.34, 6.35, 17.53], [8.65, 6.35, 17.55], [5.5, 6.35, 17.57], [0.77, 4.21, 18.22], [10.22, 4.21, 18.23], [3.92, 4.21, 18.28], [7.07, 4.21, 18.29], [11.79, 2.11, 18.91], [2.35, 2.11, 18.93], [8.64, 2.1, 18.94], [5.5, 2.1, 18.96], [0.77, -0.0, 19.61], [10.22, 7.04, 19.63], [3.92, -0.0, 19.66], [7.07, 7.04, 19.68], [11.8, 4.94, 20.33], [2.34, 4.94, 20.35], [8.65, 4.93, 20.37], [5.5, 4.93, 20.38], [0.77, 2.83, 21.0], [10.22, 2.83, 21.02], [3.92, 2.83, 21.06], [7.07, 2.83, 21.08], [11.8, 0.69, 21.72], [2.35, 0.69, 21.75], [8.64, 0.69, 21.77], [5.5, 0.69, 21.79], [0.77, 5.65, 22.45], [10.22, 5.66, 22.47], [3.92, 5.66, 22.5], [7.07, 5.67, 22.53], [11.81, 3.53, 23.1], [2.33, 3.53, 23.12], [8.66, 3.53, 23.15], [5.49, 3.52, 23.17], [0.77, 1.38, 23.71], [10.24, 1.39, 23.74], [3.87, 1.41, 23.82], [7.08, 1.42, 23.92], [11.85, -0.17, 12.65]], "top_of_the_easiest_route_A": [[9.45, 1.68, 0.0], [4.4, 1.76, 0.13], [6.96, 1.77, 0.29], [11.81, 4.15, 1.01], [2.4, 4.18, 1.03], [8.64, 4.18, 1.04], [5.54, 4.22, 1.05], [0.78, 6.44, 1.41], [10.29, 6.4, 1.43], [3.93, 6.38, 1.48], [7.13, 6.35, 1.51], [11.78, 6.35, 24.68], [2.38, 6.38, 24.72], [8.61, 6.4, 24.76], [5.52, 6.44, 24.79], [0.76, 4.22, 25.15], [10.26, 4.18, 25.15], [3.9, 4.18, 25.16], [7.09, 4.15, 25.18], [11.94, 1.77, 25.9], [1.9, 1.76, 26.06], [11.82, 1.42, 2.28], [2.43, 1.41, 2.37], [8.66, 1.39, 2.45], [5.53, 1.39, 2.48], [0.81, 3.53, 3.02], [10.24, 3.53, 3.04], [3.98, 3.54, 3.07], [7.1, 3.53, 3.09], [11.84, 5.67, 3.66], [2.38, 5.67, 3.69], [8.68, 5.66, 3.72], [5.53, 5.66, 3.74], [0.8, 0.69, 4.4], [10.26, 0.69, 4.42], [3.95, 0.7, 4.44], [7.1, 0.7, 4.46], [11.83, 2.83, 5.11], [2.38, 2.83, 5.13], [8.68, 2.83, 5.17], [5.53, 2.84, 5.19], [0.8, 4.94, 5.8], [10.25, 4.94, 5.82], [3.95, 4.94, 5.84], [7.1, 4.94, 5.86], [11.83, 7.05, 6.5], [2.38, 0.0, 6.53], [8.68, 7.05, 6.56], [5.53, 0.0, 6.58], [0.8, 2.11, 7.22], [10.25, 2.11, 7.24], [3.95, 2.12, 7.26], [7.1, 2.11, 7.28], [11.83, 4.21, 7.89], [2.37, 4.22, 7.92], [8.68, 4.22, 7.95], [5.53, 4.22, 7.98], [0.8, 6.35, 8.62], [10.24, 6.35, 8.64], [3.96, 6.36, 8.66], [7.1, 6.36, 8.69], [11.83, 1.39, 9.35], [2.37, 1.39, 9.36], [8.67, 1.39, 9.4], [5.53, 1.39, 9.41], [0.78, 3.52, 10.0], [10.26, 3.51, 10.02], [3.92, 3.53, 10.04], [7.1, 3.52, 10.07], [11.82, 5.66, 10.6], [2.34, 5.65, 10.64], [8.72, 5.64, 10.72], [5.51, 5.63, 10.81], [0.78, 0.7, 11.55], [10.2, 0.68, 11.63], [3.97, 0.67, 11.58], [7.08, 0.61, 11.68], [11.83, 2.84, 12.05], [2.32, 2.84, 12.04], [8.7, 2.88, 12.07], [5.5, 2.9, 12.08], [0.63, 5.27, 12.81], [10.68, 5.3, 12.95], [3.14, 5.25, 13.1], [8.19, 5.32, 13.22], [5.64, 5.27, 13.39], [0.8, 2.9, 14.12], [10.2, 2.88, 14.13], [3.98, 2.84, 14.15], [7.07, 2.84, 14.14], [11.82, 0.61, 14.51], [2.33, 0.68, 14.61], [8.7, 0.67, 14.56], [5.53, 0.7, 14.64], [0.8, 5.63, 15.39], [10.19, 5.64, 15.47], [3.96, 5.65, 15.55], [7.08, 5.66, 15.59], [11.8, 3.52, 16.12], [2.38, 3.53, 16.15], [8.64, 3.51, 16.17], [5.52, 3.52, 16.2], [0.77, 1.39, 16.78], [10.23, 1.39, 16.8], [3.93, 1.39, 16.84], [7.08, 1.39, 16.84], [11.81, 6.36, 17.5], [2.34, 6.36, 17.53], [8.66, 6.35, 17.55], [5.5, 6.35, 17.58], [0.78, 4.22, 18.21], [10.23, 4.22, 18.24], [3.93, 4.22, 18.28], [7.08, 4.21, 18.3], [11.8, 2.11, 18.91], [2.35, 2.12, 18.93], [8.65, 2.11, 18.95], [5.5, 2.11, 18.97], [0.77, 0.0, 19.61], [10.23, 7.05, 19.63], [3.92, 0.0, 19.67], [7.08, 7.05, 19.69], [11.8, 4.94, 20.33], [2.35, 4.94, 20.35], [8.65, 4.94, 20.37], [5.5, 4.94, 20.39], [0.77, 2.84, 21.0], [10.22, 2.84, 21.02], [3.92, 2.83, 21.06], [7.07, 2.83, 21.09], [11.8, 0.7, 21.73], [2.35, 0.7, 21.75], [8.64, 0.69, 21.77], [5.5, 0.69, 21.79], [0.77, 5.66, 22.45], [10.22, 5.66, 22.47], [3.92, 5.66, 22.5], [7.07, 5.67, 22.53], [11.81, 3.53, 23.1], [2.33, 3.53, 23.13], [8.67, 3.53, 23.15], [5.49, 3.52, 23.17], [0.77, 1.39, 23.71], [10.24, 1.4, 23.74], [3.87, 1.41, 23.82], [7.08, 1.42, 23.92], [3.15, 7.08, 13.1]]}, "run_times": ["search for forms and paths on the learned potential PET-MAD, 15 runs (128 to 147 atoms): 2 to 410 s each on 8 vCPUs (AMD EPYC, Intel Xeon).", "search for forms and paths on the learned potential PET-MAD (147 atoms): 4,235 s on 16 vCPUs (AMD EPYC).", "r²SCAN relaxations of forms, paths and saddles in the DFT code, 43 runs (146 to 147 atoms): 199 to 3,740 s each on 16 vCPUs (AMD EPYC, Intel Xeon).", "r²SCAN single point, with a search for lower electronic states, in the DFT code, 22 runs (146 to 147 atoms): 47 to 63 s each on one H100.", "PBEsol stresses of the perfect crystal, for its lattice, in the DFT code (1 atoms): 5 s on 16 vCPUs (AMD EPYC).", "PBEsol single point, with a search for lower electronic states, in the DFT code, 7 runs (146 to 147 atoms): 27 to 54 s each on one H100.", "RPBE stresses of the perfect crystal, for its lattice, in the DFT code (1 atoms): 4 s on 16 vCPUs (AMD EPYC).", "RPBE single point, with a search for lower electronic states, in the DFT code, 7 runs (146 to 147 atoms): 25 to 33 s each on one H100.", "r²SCAN relaxations of forms, paths and saddles in the DFT code, 5 runs (128 to 129 atoms): 92 to 559 s each on 8 vCPUs (AMD EPYC).", "r²SCAN single point, with a search for lower electronic states, in the DFT code, 2 runs (128 atoms): 387 to 476 s each on 16 vCPUs (AMD EPYC).", "PBEsol single point, with a search for lower electronic states, in the DFT code, 3 runs (128 to 129 atoms): 30 to 31 s each on one H200.", "RPBE single point, with a search for lower electronic states, in the DFT code, 3 runs (128 to 129 atoms): 20 to 23 s each on one H200.", "r²SCAN single point, with a search for lower electronic states, in the DFT code, 2 runs (129 atoms): 32 to 33 s each on one H200.", "PBEsol single point, with a search for lower electronic states, in the DFT code (128 atoms): 217 s on 16 vCPUs (AMD EPYC).", "RPBE single point, with a search for lower electronic states, in the DFT code (128 atoms): 160 s on 16 vCPUs (AMD EPYC)."]}